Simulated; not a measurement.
{"material": "Pnma Ru₂Si(001) on R-3 CaSnO₃(10-14)", "family": "metals on semiconductors and insulators", "design": {"substrate": "CaSnO3 R-3", "film": "Ru2Si", "fit": 1}, "method": "One abrupt interface between two stoichiometric slabs in vacuum, at 0 K, with the film strained to the substrate. Indices are on the axes of each space group's standard setting. Each crystal was relaxed beforehand in r²SCAN+rVV10 in VASP. The learned potential PET-MAD ranked its faces and endings, and with D3 chose the arrangement, and but for magnetic metals and some other magnets set the film's thinning and inner displacements and each slab's far face, which DFT holds as they are. r²SCAN+rVV10 in our DFT code (PAW, 480 eV, dipole correction) relaxed up to 6 Å on each side of the interface, and the same atoms of each slab alone, for up to three pairs of endings. The values are those of the pair with the highest work of separation less the cost of its two cuts, which is the potential's less what the bare slabs gain in DFT. Band edges are those of the unstrained bulk crystals in HSE06, plus any spin–orbit shift from r²SCAN in VASP, lined up by the atoms' potentials in each slab's middle, and followed to the interface along any field there.", "check_against_measurements": {"summary": "The barriers were compared with published measurements on 249 pairs, whatever face was measured and with a pair's two barriers related by its measured gap, and were 0.45 eV off for electrons and 0.53 for holes (root mean square), with the largest misses on wide gaps. Their differences between two substrates under one metal beat predicting none, though for electrons only narrowly without the gaps of over 5 eV, but those between two metals on one substrate didn't: they were 0.44 eV off against 0.38, though 70% of those measured at 0.2 eV or more had the right sign. The works were compared with those of 62 pairs, mostly from liquid drops on ceramics or glass and then raised by 28% (the median by which the solid metals' calculated surface energies exceed their liquids' measured surface tensions), and were 0.76 J/m² too high on average, most of all on nitrides, SiC and diamond, and their differences were worse than predicting none (1.04 against 0.54 J/m²). The dipole is unchecked. Where two metals' barriers were calculated to differ by 0.65 eV or more, the measured difference was typically a third of that, so a ranking of metals is the calculation's, and may not hold in real contacts. The 25 electron barriers that were calculated at 0.6 eV or less, with 1.5 eV or more for holes, were 0.5 eV too low on average. About a fifth of the library was added after this comparison: most of its magnets, ordered alloys and semimetals, every crystal of over 24 atoms, and those with Pr, Nd or a noble gas. Eleven electron barriers with those metals, seven of them Cr's, were then 0.77 eV off, or 0.43 without Cr on BN, which was 2.2 eV too low. Three more were stopped unfinished.", "properties": {"electron barrier": {"bar": "missed, with an error in a change of substrate of 0.63 eV, against a bar of 0.40 and 1.31 for predicting no change", "least_change_taken_as_resolved": "0.65 eV"}, "hole barrier": {"bar": "missed, with an error in a change of substrate of 0.80 eV, against a bar of 0.40 and 1.71 for predicting no change", "least_change_taken_as_resolved": "0.8 eV"}}, "failed": {"a barrier's change between two metals on one substrate": "an error of 0.44 eV, against a bar of 0.40 and 0.38 for predicting no change", "work of separation": "an error in a change of 1.04 J/m², against a bar of 0.45 and 0.54 for predicting no change"}}, "known_limit": "Against measurements of liquid metals on crystals with a gap, this method's works of separation did worse than predicting no change. They are those of ideal, clean faces, and can be many times the measured ones, above all on diamond, SiC and nitrides. Our DFT code often warns that a k-mesh, which is shifted off Γ, lacks the crystal's symmetry. For 107 bulk crystals with that warning, the HSE06 gaps were within 0.1 eV of VASP's. Its effect on the slabs is untested.", "warnings": ["Nothing tests how far the two crystals would react in time, or whether this interface could be grown. Other faces, endings or oxygen contents can give very different values."], "substrate": {"formula": "CaSnO3", "space_group": "R-3", "lattice_lengths_A": [5.504, 5.504, 15.254], "face": "(10-14)", "cells_in_the_ending": 1, "outer_planes_before_relaxing": "O, SnO₂ at 0.8 Å, Ca at 1.1 Å, CaSn at 1.5 Å", "on_the_relaxed_bare_face": "each element's outermost atom lies at a depth of 0.0 Å for O, 1.0 Å for Sn and 1.1 Å for Ca", "hse06_gap_eV": 4.8, "r2scan_rvv10_gap_without_spin_orbit_coupling_eV": 3.74, "spin_orbit_coupling_included": true, "bare_ionisation_energy_eV": 7.89, "bare_electron_affinity_eV": 3.09}, "film": {"formula": "Ru2Si", "space_group": "Pnma", "lattice_lengths_A": [5.26, 4.004, 7.383], "face": "(001)", "cells_in_the_ending": 1, "outer_planes_before_relaxing": "RuSi, Ru at 1.1 Å, Ru at 1.6 Å, RuSi at 2.6 Å", "on_the_relaxed_bare_face": "each element's outermost atom lies at a depth of 0.0 Å for Ru and 0.2 Å for Si", "note": "The lattice lengths are the unstrained crystal's, and the bare levels the strained film's.", "bare_work_function_eV": 4.64}, "fit": "2 cells of Ru₂Si(001) on 1 of CaSnO₃(10-14), with [100] along [1-210], in 44.8 Å² and 118 atoms; the film is strained by +4.6% and +1.7% in the plane and −2.9% along its normal", "values": {"electron_barrier_eV": 0.75, "hole_barrier_eV": 4.06, "work_of_separation_J_per_m2": 1.99, "shortest_distance_across_A": 1.68, "interface_dipole_eV": 0.81}, "standard_errors": {}, "definitions": {"electron_barrier_eV": "The substrate's conduction edge less the Fermi level.", "hole_barrier_eV": "The Fermi level less the substrate's valence edge.", "work_of_separation_J_per_m2": "The energy to part the interface into two relaxed slabs, with the film still strained.", "shortest_distance_across_A": "The shortest distance between an atom of the substrate and one of the film.", "interface_dipole_eV": "How far joining raises the film's levels against the substrate's, from where a common vacuum level puts them."}, "search": ["the learned potential PET-MAD, with D3's dispersion, relaxed 32 placings, and has a work of separation of 2.20 J/m² for this one", "CaSnO₃ ends, before relaxing and in one cell of its face, in O, SnO₂ at 0.8 Å, Ca at 1.1 Å, CaSn at 1.5 Å", "Ru₂Si ends, before relaxing and in one cell of its face, in RuSi, Ru at 1.1 Å, Ru at 1.6 Å, RuSi at 2.6 Å"], "other_endings": [], "bonding": "shortest distance across 1.68 Å (Si–O, the film's atom first); contacts within 1.17 times their covalent radii and 0.7 Å of both atoms' shortest: Si–O 4.5 per nm² at 1.68–1.69 Å, Ru–O 2.2 per nm² at 2.13 Å, Ru–Sn 4.5 per nm² at 2.72–3.25 Å, Ru–Ca 6.7 per nm² at 3.17–3.54 Å", "structure": {"cell_A": [[5.504, 0.0, 0.0], [0.0, 8.139, 0.0], [0.0, 0.0, 48.0]], "symbols": "O O O Sn Ca Ca Sn O O O O O O Sn Ca Ca Sn O O O O O O Sn Ca Ca Sn O O O O O O Sn Ca Ca Sn O O O O O O Sn Ca Ca Sn O O O O O O Sn Ca Ca Sn O O O O O O Sn Ca Ca Sn O O O Ru Si Ru Ru Si Ru Ru Si Ru Ru Si Ru Ru Si Ru Ru Si Ru Ru Si Ru Ru Si Ru Ru Si Ru Ru Si Ru Ru Si Ru Ru Si Ru Ru Si Ru Ru Si Ru Ru Si Ru Ru Si Ru", "substrate_atoms": 70, "positions_from_the_learned_potential_A": [[3.83, 0.21, 6.77], [5.06, 5.6, 7.4], [0.91, 1.28, 7.48], [5.43, 7.57, 7.74], [5.49, 3.33, 7.85], [2.92, 5.33, 8.16], [2.73, 0.9, 8.29], [1.75, 7.17, 8.62], [3.36, 2.91, 8.49], [4.33, 8.09, 9.39], [1.13, 4.16, 9.62], [2.09, 1.3, 10.3], [3.7, 5.09, 10.35], [2.74, 3.21, 10.56], [2.74, 7.13, 10.83], [0.01, 0.78, 11.1], [0.0, 4.69, 11.27], [4.54, 2.82, 11.48], [0.66, 6.6, 11.59], [1.63, 3.71, 12.23], [3.88, 7.91, 12.61], [4.84, 5.01, 13.27], [0.96, 0.67, 13.33], [0.0, 6.93, 13.56], [0.0, 2.7, 13.76], [2.75, 4.5, 14.06], [2.75, 0.27, 14.26], [1.79, 6.53, 14.49], [3.42, 2.19, 14.55], [4.38, 7.43, 15.21], [1.12, 3.49, 15.59], [2.09, 0.59, 16.25], [3.71, 4.39, 16.31], [2.75, 2.51, 16.54], [2.75, 6.43, 16.74], [0.0, 0.08, 17.04], [5.5, 3.99, 17.24], [4.54, 2.11, 17.47], [0.67, 5.91, 17.53], [1.63, 3.01, 18.19], [3.88, 7.21, 18.57], [4.84, 4.31, 19.23], [0.96, 8.11, 19.29], [0.0, 6.23, 19.52], [0.0, 2.01, 19.72], [2.75, 3.8, 20.02], [2.75, 7.71, 20.22], [1.79, 5.83, 20.44], [3.42, 1.5, 20.51], [4.38, 6.73, 21.17], [1.12, 2.8, 21.55], [2.1, 8.04, 22.23], [3.7, 3.71, 22.25], [2.76, 1.83, 22.5], [2.72, 5.74, 22.71], [0.01, 7.54, 22.92], [0.0, 3.29, 23.14], [4.58, 1.39, 23.37], [0.56, 5.26, 23.41], [1.69, 2.38, 24.18], [3.66, 6.54, 24.71], [4.8, 3.56, 25.05], [0.82, 7.37, 25.23], [5.32, 5.53, 25.35], [0.05, 1.33, 25.56], [2.85, 3.26, 26.11], [2.5, 7.0, 26.42], [1.47, 5.08, 26.41], [3.72, 1.22, 26.83], [4.1, 5.22, 27.0], [3.66, 3.09, 41.23], [0.67, 3.09, 41.11], [2.51, 1.06, 40.54], [5.36, 1.06, 40.01], [4.11, 3.09, 39.0], [1.61, 3.09, 38.9], [3.35, 1.06, 37.99], [0.89, 1.06, 37.77], [5.19, 3.1, 36.92], [2.43, 3.09, 36.32], [3.67, 1.08, 35.54], [0.6, 1.06, 35.35], [4.38, 3.12, 34.36], [1.31, 3.1, 34.17], [2.55, 1.09, 33.38], [5.28, 1.09, 32.79], [4.05, 3.14, 31.93], [1.61, 3.13, 31.77], [3.38, 1.06, 30.77], [0.92, 1.08, 30.74], [5.11, 3.09, 29.73], [2.42, 3.04, 29.27], [4.29, 1.12, 28.41], [1.25, 1.11, 28.47], [3.66, 7.16, 41.23], [0.67, 7.16, 41.11], [2.51, 5.13, 40.54], [5.36, 5.13, 40.01], [4.11, 7.16, 39.0], [1.61, 7.16, 38.9], [3.35, 5.13, 37.99], [0.89, 5.13, 37.77], [5.19, 7.16, 36.92], [2.43, 7.16, 36.32], [3.67, 5.15, 35.54], [0.6, 5.13, 35.35], [4.38, 7.19, 34.36], [1.31, 7.17, 34.17], [2.55, 5.16, 33.38], [5.27, 5.15, 32.8], [4.08, 7.17, 31.92], [1.64, 7.2, 31.76], [3.32, 5.17, 30.74], [0.84, 5.2, 30.74], [5.16, 7.22, 29.71], [2.45, 7.23, 29.1], [4.48, 5.15, 28.62], [1.43, 5.02, 28.5]], "relaxed_positions_A": [[3.83, 0.21, 6.77], [5.06, 5.6, 7.4], [0.91, 1.28, 7.48], [5.43, 7.57, 7.74], [5.49, 3.33, 7.85], [2.92, 5.33, 8.16], [2.73, 0.9, 8.29], [1.75, 7.17, 8.62], [3.36, 2.91, 8.49], [4.33, 8.09, 9.39], [1.13, 4.16, 9.62], [2.09, 1.3, 10.3], [3.7, 5.09, 10.35], [2.74, 3.21, 10.56], [2.74, 7.13, 10.83], [0.01, 0.78, 11.1], [0.0, 4.69, 11.27], [4.54, 2.82, 11.48], [0.66, 6.6, 11.59], [1.63, 3.71, 12.23], [3.88, 7.91, 12.61], [4.84, 5.01, 13.27], [0.96, 0.67, 13.33], [0.0, 6.93, 13.56], [0.0, 2.7, 13.76], [2.75, 4.5, 14.06], [2.75, 0.27, 14.26], [1.79, 6.53, 14.49], [3.42, 2.19, 14.55], [4.38, 7.43, 15.21], [1.12, 3.49, 15.59], [2.09, 0.59, 16.25], [3.71, 4.39, 16.31], [2.75, 2.51, 16.54], [2.75, 6.43, 16.74], [0.0, 0.08, 17.04], [5.5, 3.99, 17.24], [4.54, 2.11, 17.47], [0.67, 5.91, 17.53], [1.63, 3.01, 18.19], [3.88, 7.21, 18.57], [4.84, 4.31, 19.23], [0.96, 8.11, 19.29], [0.0, 6.23, 19.52], [0.0, 2.01, 19.72], [2.75, 3.8, 20.02], [2.75, 7.71, 20.22], [1.79, 5.83, 20.44], [3.42, 1.5, 20.51], [4.38, 6.73, 21.17], [1.12, 2.8, 21.55], [2.09, 8.05, 22.21], [3.7, 3.71, 22.23], [2.76, 1.83, 22.51], [2.73, 5.74, 22.74], [0.01, 7.54, 22.94], [-0.0, 3.3, 23.14], [4.58, 1.4, 23.35], [0.56, 5.27, 23.4], [1.69, 2.4, 24.17], [3.65, 6.54, 24.72], [4.79, 3.58, 25.03], [0.8, 7.38, 25.21], [5.32, 5.53, 25.36], [0.03, 1.34, 25.55], [2.85, 3.28, 26.13], [2.48, 7.01, 26.44], [1.48, 5.09, 26.41], [3.72, 1.25, 26.82], [4.13, 5.25, 27.02], [3.71, 3.09, 41.27], [0.72, 3.1, 41.15], [2.55, 1.06, 40.58], [5.41, 1.07, 40.05], [4.15, 3.1, 39.05], [1.66, 3.1, 38.94], [3.4, 1.07, 38.04], [0.94, 1.07, 37.81], [5.23, 3.1, 36.96], [2.47, 3.1, 36.37], [3.71, 1.09, 35.58], [0.64, 1.07, 35.39], [4.43, 3.13, 34.4], [1.36, 3.11, 34.21], [2.6, 1.1, 33.42], [5.32, 1.11, 32.81], [4.09, 3.16, 31.97], [1.68, 3.14, 31.8], [3.45, 1.04, 30.85], [0.97, 1.09, 30.76], [5.13, 3.07, 29.74], [2.52, 3.0, 29.34], [4.25, 1.1, 28.43], [1.29, 1.13, 28.46], [3.71, 7.16, 41.27], [0.72, 7.17, 41.15], [2.55, 5.13, 40.58], [5.41, 5.13, 40.05], [4.15, 7.17, 39.05], [1.66, 7.17, 38.94], [3.4, 5.13, 38.04], [0.94, 5.14, 37.81], [5.23, 7.17, 36.96], [2.47, 7.16, 36.37], [3.71, 5.16, 35.58], [0.64, 5.14, 35.39], [4.43, 7.2, 34.4], [1.36, 7.18, 34.21], [2.6, 5.17, 33.42], [5.32, 5.15, 32.82], [4.13, 7.14, 31.96], [1.68, 7.2, 31.79], [3.38, 5.18, 30.75], [0.87, 5.2, 30.74], [5.18, 7.25, 29.73], [2.45, 7.26, 29.15], [4.53, 5.18, 28.65], [1.52, 5.02, 28.54]], "largest_force_eV_per_A": 0.064}, "run_times": ["structure search with the learned potential PET-MAD and D3 (118 atoms): 225 s on 16 vCPUs (AMD EPYC).", "r²SCAN+rVV10 potentials and edges of a bulk crystal in our DFT code (10 atoms): 6 s on 16 vCPUs (AMD EPYC).", "HSE06 band edges of a bulk crystal in our DFT code (10 atoms): 25 s on 16 vCPUs (Intel Xeon).", "r²SCAN+rVV10 relaxation of a slab in our DFT code, 3 runs (48 to 118 atoms): 68 to 538 s each on 16 vCPUs (AMD EPYC, Intel Xeon).", "r²SCAN+rVV10 single point of a slab in our DFT code, 3 runs (48 to 118 atoms): 39 to 319 s each on 16 vCPUs (AMD EPYC, Intel Xeon)."]}